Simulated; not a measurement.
{"subject": "Diffusion of Cd along the Σ9 (221)[1-10] symmetric tilt boundary of Cu (fcc)", "series": ["Solutes and the host's own atoms diffusing along the Σ9 (221)[1-10] symmetric tilt boundary of Cu (fcc), in which the moving element changes", "Diffusion of Cd along grain boundaries of Cu (fcc), in which the boundary changes", "Diffusion of Cd along the Σ9 (221)[1-10] symmetric tilt boundary of metals, in which the host changes"], "method": "Plane-wave PAW r²SCAN, at a cutoff of 450 eV, with no spin–orbit coupling, zero-point energy, tunnelling or entropy. The periodic cell has 160 sites and one defect, 9.1 Å from its images. Its size is fixed, as are the atoms at its second boundary, 12.2 Å away. The perfect crystal's cell has 108 sites, and meshes that are about as dense. A learned potential proposed the defect's forms and the hops between them, some of several atoms at once, within about 4.5 Å of the boundary. An optimiser of ours then relaxed on r²SCAN's forces the forms that might be lowest, and the forms and saddles of the lowest routes, aiming at 0.03 eV/Å, on 5 k-points and with a Gaussian smearing of 0.25 eV. Those runs had no spin. It passed by those of the host's hops that the potential, corrected by the case's DFT results, put about 0.3 eV or more under their route's top. Each relaxed hop was traced from end to end, in steps that move no atom by more than about 1 Å, so a short one may have no points but its ends and its top. No frequencies were calculated. Each energy is a single point on 31 k-points, with a search for lower electronic states, extrapolated from a smearing of 0.15 eV. There the program solves a few k-points and interpolates to the rest, and the search's trials take a coarser mesh. The other methods are such single points on r²SCAN's deciding structures, on 31 k-points, scaled to their own volume of Cu: PBEsol (360 eV, lengths × 0.9964) and RPBE (360 eV, lengths × 1.0269). Lengths, charges and moments are r²SCAN's. A route is a chain of hops that carries Cd on without end, at least partly along the named direction, and its migration barrier is its highest point over that defect's lowest form. A guest and its vacancy or extra atom travel together, within about half the cell's width, so routes on which they part are left out. Each activation energy counts from the lowest state in its own cell, so where the boundary binds the mover it can have a higher one than the crystal and still carry more. An activation energy adds the cost of forming that defect from the lowest state of Cd in the same cell, with the host's atoms taken from or given to the perfect crystal.", "known_errors": "In random cases without a gap, a second search, twice as hard and on another potential, changed the easiest direction's value by 0.03 eV on average (2% of the mean value), and by over 0.1 eV in 4 of 32, and the other direction's by 0.02 eV on average (1% of the mean value), and by over 0.1 eV in 3 of 32. In tests, mostly of metals' grain boundaries, a new search in a cell of about twice the area changed the easiest direction's value by 0.15 eV on average (8% of the mean value), and by over 0.1 eV in 7 of 12, and the other direction's by 0.13 eV on average (6% of the mean value), and by over 0.1 eV in 3 of 11. One ordered boundary or interface at 0 K isn't a real one, which is more disordered and has many routes.", "lab_check": "This sort missed its lab check, of activation energies in metals. Differences between guests in one metal were off by 0.41 eV, or 148% of their measured size. Differences between metals' self-diffusion were off by 0.50 eV, or 54% of their measured size. Most guests' measurements are of the triple product, which includes segregation, and were compared with the route's top over the guest in the perfect crystal. The median of three of our higher-energy boundaries stood for a polycrystal. Each was taken in its easiest direction, though a real polycrystal needs the harder ones too.", "clean_boundary": {"method": "r²SCAN", "crystal": "fcc", "sigma": 9, "disorientation_deg": 38.94, "energy_J_m2": 0.876, "excess_volume_A": 0.25, "work_of_separation_J_m2": 2.66, "roomiest_hole_radius_A": 1.96, "roomiest_hole_radius_in_the_bulk_A": 1.79, "repeat_in_coincidence_cells": 1, "found_by": "A search of 1,177 trials on interatomic potentials, ranked by the learned PET-MAD, varied the grains' slide, the boundary's number of atoms and its repeat, at the crystal's composition. r²SCAN relaxed the lowest candidates, and this is the lowest of those that ended soundly, or the simplest that ties with it."}, "doubts": ["Some of these results are doubtful; see the notes after them."], "in_the_perfect_crystal": [{"defect": "Cd on a site", "searched": {"PET-MAD": {"starts": 5, "forms": 1}, "r²SCAN": {"forms": 1}}, "forms": [{"form": "A", "Cd": {"neighbours_A": {"Cu": [2.61, 2.61, 2.61, 2.61, 2.61, 2.61, 2.61, 2.61, 2.61, 2.61, 2.61, 2.61]}, "next_atom_beyond_those_A": 3.58, "Voronoi_volume_A3": 12.6, "from_the_nearest_Cu_site_A": 0.0, "Bader_charge_e": 0.19}, "over_the_lowest_form_eV": {"r²SCAN": 0.0}}], "lowest_form_over_the_lowest_state_of_Cd_here_eV": {"r²SCAN": 0.0, "PBEsol": 0.0, "RPBE": 0.0}}, {"defect": "Cd in place of Cu, with one Cu vacancy", "searched": {"PET-MAD": {"starts": 20, "forms": 5, "paths": 9}, "r²SCAN": {"forms": 2, "paths": 2, "further_tops_looked_at": 1}}, "forms": [{"form": "A", "Cd": {"neighbours_A": {"Cu": [2.56, 2.56, 2.56, 2.56, 2.6, 2.6, 2.68, 2.68, 2.68, 2.68, 2.75]}, "next_atom_beyond_those_A": 3.38, "Voronoi_volume_A3": 14.0, "from_the_nearest_Cu_site_A": 0.21, "Bader_charge_e": 0.22}, "emptiest_Cu_site_before_it_was_emptied": {"neighbours_A": {"Cu": [2.53, 2.53, 2.53, 2.53, 2.53, 2.53, 2.53, 2.53, 2.53, 2.53, 2.53, 2.53]}, "next_atom_beyond_those_A": 3.58, "Voronoi_volume_A3": 11.4}, "nearest_atom_to_that_site_now_A": 2.32, "Cd_to_that_A": 2.32, "over_the_lowest_form_eV": {"r²SCAN": 0.0}}, {"form": "B", "Cd": {"neighbours_A": {"Cu": [2.6, 2.6, 2.61, 2.61, 2.61, 2.61, 2.61, 2.61, 2.62, 2.62, 2.62, 2.62]}, "next_atom_beyond_those_A": 3.56, "Voronoi_volume_A3": 12.6, "from_the_nearest_Cu_site_A": 0.02, "Bader_charge_e": 0.19}, "emptiest_Cu_site_before_it_was_emptied": {"neighbours_A": {"Cu": [2.53, 2.53, 2.53, 2.53, 2.53, 2.53, 2.53, 2.53, 2.53, 2.53, 2.53, 2.53]}, "next_atom_beyond_those_A": 3.58, "Voronoi_volume_A3": 11.4}, "nearest_atom_to_that_site_now_A": 2.44, "Cd_to_that_A": 4.36, "over_the_lowest_form_eV": {"r²SCAN": 0.24}}], "lowest_form_over_the_lowest_state_of_Cd_here_eV": {"r²SCAN": 0.91, "PBEsol": 1.01, "RPBE": 0.79}, "main_hops": [{"hop": 1, "between_forms": ["A", "A"], "atoms_that_move_A": [["Cd", 2.11]], "Cd_at_the_top": {"neighbours_A": {"Cu": [2.46, 2.46, 2.46, 2.46, 2.78, 2.78, 2.78, 2.78]}, "next_atom_beyond_those_A": 3.31, "Voronoi_volume_A3": 15.5, "Bader_charge_e": 0.3}, "top_over_its_two_ends_eV": {"r²SCAN": [0.44, 0.44]}, "top_over_the_lowest_form_eV": {"r²SCAN": 0.44}}, {"hop": 2, "between_forms": ["A", "B"], "atoms_that_move_A": [["Cu", 2.42]], "Cu_at_the_top": {"neighbours_A": {"Cu": [2.34, 2.34, 2.34, 2.35]}, "next_atom_beyond_those_A": 2.72, "Voronoi_volume_A3": 14.5, "Bader_charge_e": 0.07}, "top_over_its_two_ends_eV": {"r²SCAN": [0.81, 0.57]}, "top_over_the_lowest_form_eV": {"r²SCAN": 0.81}}], "lowest_route_in_any_direction": {"hops_in_a_repeat": 7, "repeat_A": 2.53, "highest_hop": 2, "migration_barrier_eV": {"r²SCAN": 0.81, "PBEsol": 0.82, "RPBE": 0.7}}}, {"defect": "Cd as an interstitial, or on a site beside an interstitial Cu atom", "not_calculated": "The learned potential put this defect's forms, and any routes that it found, over 1 eV above another's."}], "at_the_boundary": [{"defect": "Cd on a site", "searched": {"PET-MAD": {"starts": 23, "forms": 7}, "r²SCAN": {"forms": 2}}, "forms": [{"form": "A", "Cd": {"height_A": 0.73, "neighbours_A": {"Cu": [2.46, 2.56, 2.56, 2.63, 2.63, 2.71, 2.71, 2.75, 2.76, 2.8, 2.81]}, "next_atom_beyond_those_A": 3.22, "Voronoi_volume_A3": 14.1, "from_the_nearest_Cu_site_A": 0.32, "Bader_charge_e": 0.28}, "over_the_lowest_form_eV": {"r²SCAN": 0.0}}, {"form": "B", "Cd": {"height_A": 1.45, "neighbours_A": {"Cu": [2.56, 2.56, 2.57, 2.58, 2.61, 2.61, 2.71, 2.71, 2.71, 2.74, 2.74, 2.91]}, "next_atom_beyond_those_A": 3.27, "Voronoi_volume_A3": 13.6, "from_the_nearest_Cu_site_A": 0.2, "Bader_charge_e": 0.21}, "over_the_lowest_form_eV": {"r²SCAN": 0.06}}]}, {"defect": "Cd in place of Cu, with one Cu vacancy", "searched": {"PET-MAD": {"starts": 178, "forms": 136, "paths": 133}, "r²SCAN": {"forms": 8, "paths": 9, "further_tops_looked_at": 6}}, "forms": [{"form": "A", "Cd": {"height_A": 0.16, "neighbours_A": {"Cu": [2.64, 2.64, 2.71, 2.72, 2.75, 2.76, 2.76, 2.77, 2.81, 2.89, 2.9, 3.16]}, "next_atom_beyond_those_A": 3.38, "Voronoi_volume_A3": 15.9, "from_the_nearest_Cu_site_A": 1.01, "Bader_charge_e": 0.33}, "emptiest_Cu_site_before_it_was_emptied": {"height_A": 0.54, "neighbours_A": {"Cu": [2.36, 2.45, 2.46, 2.46, 2.47, 2.47, 2.49, 2.49, 2.53, 2.53]}, "next_atom_beyond_those_A": 3.46, "Voronoi_volume_A3": 11.7}, "nearest_atom_to_that_site_now_A": 1.46, "Cd_to_that_A": 1.46, "over_the_lowest_form_eV": {"r²SCAN": 0.0}}, {"form": "B", "Cd": {"height_A": 0.6, "neighbours_A": {"Cu": [2.54, 2.55, 2.55, 2.64, 2.65, 2.79, 2.82, 2.84, 3.0, 3.0, 3.09]}, "next_atom_beyond_those_A": 3.18, "Voronoi_volume_A3": 15.3, "from_the_nearest_Cu_site_A": 0.63, "Bader_charge_e": 0.31}, "emptiest_Cu_site_before_it_was_emptied": {"height_A": 0.54, "neighbours_A": {"Cu": [2.36, 2.45, 2.46, 2.46, 2.47, 2.47, 2.49, 2.49, 2.53, 2.53]}, "next_atom_beyond_those_A": 3.46, "Voronoi_volume_A3": 11.7}, "nearest_atom_to_that_site_now_A": 1.57, "Cd_to_that_A": 1.98, "host_atoms_well_off_their_sites": 1, "over_the_lowest_form_eV": {"r²SCAN": 0.4}}, {"form": "C", "Cd": {"height_A": 0.76, "neighbours_A": {"Cu": [2.46, 2.51, 2.59, 2.64, 2.69, 2.79, 2.86, 2.89, 2.92, 2.95, 2.99, 3.08]}, "next_atom_beyond_those_A": 3.39, "Voronoi_volume_A3": 15.7, "from_the_nearest_Cu_site_A": 0.56, "Bader_charge_e": 0.32}, "emptiest_Cu_site_before_it_was_emptied": {"height_A": 1.05, "neighbours_A": {"Cu": [2.36, 2.46, 2.46, 2.5, 2.53, 2.53, 2.53, 2.53, 2.56, 2.56]}, "next_atom_beyond_those_A": 3.07, "Voronoi_volume_A3": 12.4}, "nearest_atom_to_that_site_now_A": 2.07, "Cd_to_that_A": 2.07, "over_the_lowest_form_eV": {"r²SCAN": 0.63}}, {"form": "D", "Cd": {"height_A": 0.74, "neighbours_A": {"Cu": [2.45, 2.56, 2.56, 2.7, 2.71, 2.72, 2.72, 2.74, 2.75, 2.8, 2.83]}, "next_atom_beyond_those_A": 3.2, "Voronoi_volume_A3": 14.3, "from_the_nearest_Cu_site_A": 0.32, "Bader_charge_e": 0.29}, "emptiest_Cu_site_before_it_was_emptied": {"height_A": 0.54, "neighbours_A": {"Cu": [2.36, 2.45, 2.46, 2.46, 2.47, 2.47, 2.49, 2.49, 2.53, 2.53]}, "next_atom_beyond_those_A": 3.46, "Voronoi_volume_A3": 11.7}, "nearest_atom_to_that_site_now_A": 1.52, "Cd_to_that_A": 5.47, "host_atoms_well_off_their_sites": 1, "over_the_lowest_form_eV": {"r²SCAN": 0.72}}, {"form": "E", "Cd": {"height_A": 0.51, "neighbours_A": {"Cu": [2.47, 2.51, 2.52, 2.54, 2.58, 2.66, 2.67, 2.68, 2.8, 2.98]}, "next_atom_beyond_those_A": 3.3, "Voronoi_volume_A3": 14.5, "from_the_nearest_Cu_site_A": 0.26, "Bader_charge_e": 0.18}, "emptiest_Cu_site_before_it_was_emptied": {"height_A": 0.54, "neighbours_A": {"Cu": [2.36, 2.45, 2.46, 2.46, 2.47, 2.47, 2.49, 2.49, 2.53, 2.53]}, "next_atom_beyond_those_A": 3.46, "Voronoi_volume_A3": 11.7}, "nearest_atom_to_that_site_now_A": 1.97, "Cd_to_that_A": 2.28, "over_the_lowest_form_eV": {"r²SCAN": 0.93}}, {"form": "F", "Cd": {"height_A": 0.48, "neighbours_A": {"Cu": [2.52, 2.54, 2.56, 2.57, 2.59, 2.6, 2.6, 2.62, 2.63, 2.64]}, "next_atom_beyond_those_A": 3.38, "Voronoi_volume_A3": 13.5, "from_the_nearest_Cu_site_A": 0.1, "Bader_charge_e": 0.17}, "emptiest_Cu_site_before_it_was_emptied": {"height_A": 0.54, "neighbours_A": {"Cu": [2.36, 2.45, 2.46, 2.46, 2.47, 2.47, 2.49, 2.49, 2.53, 2.53]}, "next_atom_beyond_those_A": 3.46, "Voronoi_volume_A3": 11.7}, "nearest_atom_to_that_site_now_A": 1.44, "Cd_to_that_A": 4.19, "host_atoms_well_off_their_sites": 1, "over_the_lowest_form_eV": {"r²SCAN": 0.97}}, {"form": "G", "Cd": {"height_A": 0.51, "neighbours_A": {"Cu": [2.45, 2.56, 2.56, 2.57, 2.58, 2.59, 2.6, 2.61, 2.63, 2.63]}, "next_atom_beyond_those_A": 3.4, "Voronoi_volume_A3": 13.4, "from_the_nearest_Cu_site_A": 0.1, "Bader_charge_e": 0.14}, "emptiest_Cu_site_before_it_was_emptied": {"height_A": 1.05, "neighbours_A": {"Cu": [2.36, 2.46, 2.46, 2.5, 2.53, 2.53, 2.53, 2.53, 2.56, 2.56]}, "next_atom_beyond_those_A": 3.07, "Voronoi_volume_A3": 12.4}, "nearest_atom_to_that_site_now_A": 2.03, "Cd_to_that_A": 3.41, "over_the_lowest_form_eV": {"r²SCAN": 1.16}}], "lowest_form_over_the_lowest_state_of_Cd_here_eV": {"r²SCAN": 0.0, "PBEsol": 0.0, "RPBE": 0.0}, "main_hops": [{"hop": 1, "between_forms": ["C", "C"], "atoms_that_move_A": [["Cd", 1.56]], "Cd_at_the_top": {"height_A": 0.66, "neighbours_A": {"Cu": [2.48, 2.55, 2.56, 2.57, 2.62, 2.9, 2.99, 2.99, 3.05, 3.06, 3.07, 3.08]}, "next_atom_beyond_those_A": 3.51, "Voronoi_volume_A3": 16.3, "Bader_charge_e": 0.33}, "top_over_its_two_ends_eV": {"r²SCAN": [0.05, 0.05]}, "top_over_the_lowest_form_eV": {"r²SCAN": 0.68}}, {"hop": 2, "between_forms": ["one that isn't listed", "C"], "atoms_that_move_A": [["Cu", 1.63], ["Cu", 1.09]], "Cu_at_the_top": {"height_A": 0.52, "neighbours_A": {"Cu": [2.36, 2.4, 2.43, 2.44, 2.45, 2.57, 2.73, 2.84, 2.95]}, "next_atom_beyond_those_A": 3.14, "Voronoi_volume_A3": 13.9, "Bader_charge_e": 0.03}, "top_over_the_lowest_form_eV": {"r²SCAN": 0.73}}, {"hop": 3, "between_forms": ["A", "B"], "atoms_that_move_A": [["Cu", 2.34], ["Cu", 2.14], ["Cu", 1.63], ["Cd", 0.94]], "Cd_at_the_top": {"height_A": 0.29, "neighbours_A": {"Cu": [2.64, 2.64, 2.66, 2.69, 2.69, 2.75, 2.81, 2.82, 2.89, 3.07, 3.08, 3.08, 3.13, 3.22, 3.27]}, "next_atom_beyond_those_A": 3.33, "Voronoi_volume_A3": 15.5, "Bader_charge_e": 0.33}, "top_over_its_two_ends_eV": {"r²SCAN": [0.76, 0.36]}, "top_over_the_lowest_form_eV": {"r²SCAN": 0.76}}, {"hop": 4, "between_forms": ["D", "B"], "atoms_that_move_A": [["Cu", 2.21], ["Cu", 1.44], ["Cu", 0.92]], "Cu_at_the_top": {"height_A": 0.52, "neighbours_A": {"Cu": [2.36, 2.37, 2.44, 2.45, 2.45, 2.65, 2.73, 2.94]}, "next_atom_beyond_those_A": 2.99, "Voronoi_volume_A3": 13.5, "Bader_charge_e": 0.06}, "top_over_its_two_ends_eV": {"r²SCAN": [0.08, 0.41]}, "top_over_the_lowest_form_eV": {"r²SCAN": 0.8}}, {"hop": 5, "between_forms": ["E", "B"], "atoms_that_move_A": [["Cu", 2.79], ["Cd", 1.91], ["Cu", 1.12]], "Cd_at_the_top": {"height_A": 0.55, "neighbours_A": {"Cu": [2.48, 2.48, 2.51, 2.55, 2.56, 2.62, 2.65, 2.73, 2.77, 2.89]}, "next_atom_beyond_those_A": 3.21, "Voronoi_volume_A3": 14.0, "Bader_charge_e": 0.15}, "top_over_its_two_ends_eV": {"r²SCAN": [0.21, 0.75]}, "top_over_the_lowest_form_eV": {"r²SCAN": 1.14}}, {"hop": 6, "between_forms": ["F", "G"], "atoms_that_move_A": [["Cu", 2.2], ["Cu", 0.95]], "Cu_at_the_top": {"height_A": 0.41, "neighbours_A": {"Cu": [2.35, 2.42, 2.42, 2.49, 2.57, 2.58, 2.69, 2.96]}, "next_atom_beyond_those_A": 3.0, "Voronoi_volume_A3": 14.0, "Bader_charge_e": 0.05}, "top_over_its_two_ends_eV": {"r²SCAN": [0.34, 0.14]}, "top_over_the_lowest_form_eV": {"r²SCAN": 1.3}}], "lowest_route_along_[1-10]": {"hops_in_a_repeat": 9, "repeat_A": {"[1-10]": 2.53, "[11-4]": 0.0}, "highest_hop": 4, "migration_barrier_eV": {"r²SCAN": 0.8, "PBEsol": 0.79, "RPBE": 0.7}}, "lowest_route_along_[11-4]": {"hops_in_a_repeat": 16, "repeat_A": {"[1-10]": 2.53, "[11-4]": 7.59}, "highest_hop": 6, "migration_barrier_eV": {"r²SCAN": 1.3, "PBEsol": 1.31, "RPBE": 1.13}}}, {"defect": "Cd as an interstitial, or on a site beside an interstitial Cu atom", "searched": {"PET-MAD": {"starts": 156, "forms": 74, "paths": 1431}, "r²SCAN": {"forms": 21, "paths": 19, "further_tops_looked_at": 14}}, "forms": [{"form": "A", "Cd": {"height_A": 0.58, "neighbours_A": {"Cu": [2.49, 2.55, 2.58, 2.63, 2.65, 2.67, 2.71, 2.72, 2.85, 2.92, 3.03, 3.08]}, "next_atom_beyond_those_A": 3.16, "Voronoi_volume_A3": 14.3, "from_the_nearest_Cu_site_A": 0.47, "Bader_charge_e": 0.29}, "Cu_atom_farthest_off_a_site": {"height_A": 0.39, "neighbours_A": {"Cu": [2.26, 2.28, 2.29, 2.3, 2.33, 2.34, 2.44, 2.47, 2.59, 2.84]}, "next_atom_beyond_those_A": 3.26, "Voronoi_volume_A3": 10.5, "from_the_nearest_Cu_site_A": 1.7}, "Cd_to_that_A": 4.16, "host_atoms_well_off_their_sites": 1, "over_the_lowest_form_eV": {"r²SCAN": 0.0}}, {"form": "B", "Cd": {"height_A": 0.76, "neighbours_A": {"Cu": [2.53, 2.62, 2.62, 2.63, 2.65, 2.71, 2.73, 2.75, 2.83, 2.93, 2.95, 3.05, 3.1]}, "next_atom_beyond_those_A": 3.41, "Voronoi_volume_A3": 14.7, "from_the_nearest_Cu_site_A": 0.76, "Bader_charge_e": 0.27}, "Cu_atom_farthest_off_a_site": {"height_A": 0.09, "neighbours_A": {"Cu": [2.3, 2.37, 2.42, 2.46, 2.49, 2.49, 2.51, 2.55, 2.63], "Cd": [2.71]}, "next_atom_beyond_those_A": 3.07, "Voronoi_volume_A3": 11.9, "from_the_nearest_Cu_site_A": 1.4}, "Cd_to_that_A": 2.71, "host_atoms_well_off_their_sites": 4, "over_the_lowest_form_eV": {"r²SCAN": 0.06}}, {"form": "C", "Cd": {"height_A": 0.58, "neighbours_A": {"Cu": [2.51, 2.58, 2.58, 2.65, 2.65, 2.71, 2.71, 2.74, 2.88, 2.89, 3.0, 3.11, 3.11, 3.21, 3.21]}, "next_atom_beyond_those_A": 3.69, "Voronoi_volume_A3": 14.5, "from_the_nearest_Cu_site_A": 0.47, "Bader_charge_e": 0.29}, "Cu_atom_farthest_off_a_site": {"height_A": 1.34, "neighbours_A": {"Cu": [2.32, 2.41, 2.41, 2.45, 2.45, 2.46, 2.49, 2.62, 2.63, 2.82, 2.85]}, "next_atom_beyond_those_A": 3.4, "Voronoi_volume_A3": 12.0, "from_the_nearest_Cu_site_A": 1.47}, "Cd_to_that_A": 4.92, "host_atoms_well_off_their_sites": 4, "over_the_lowest_form_eV": {"r²SCAN": 0.1}}, {"form": "D", "Cd": {"height_A": 0.87, "neighbours_A": {"Cu": [2.51, 2.58, 2.59, 2.59, 2.61, 2.65, 2.69, 2.73, 2.8, 2.88, 2.9, 2.92, 3.14]}, "next_atom_beyond_those_A": 3.25, "Voronoi_volume_A3": 14.0, "from_the_nearest_Cu_site_A": 0.49, "Bader_charge_e": 0.27}, "Cu_atom_farthest_off_a_site": {"height_A": 0.49, "neighbours_A": {"Cu": [2.2, 2.26, 2.26, 2.39, 2.39, 2.4, 2.52, 2.6], "Cd": [2.58]}, "next_atom_beyond_those_A": 2.93, "Voronoi_volume_A3": 10.9, "from_the_nearest_Cu_site_A": 1.79}, "Cd_to_that_A": 2.58, "host_atoms_well_off_their_sites": 1, "over_the_lowest_form_eV": {"r²SCAN": 0.35}}, {"form": "E", "Cd": {"height_A": 0.5, "neighbours_A": {"Cu": [2.54, 2.55, 2.58, 2.59, 2.6, 2.61, 2.62, 2.63, 2.64, 2.66, 2.69]}, "next_atom_beyond_those_A": 3.39, "Voronoi_volume_A3": 13.4, "from_the_nearest_Cu_site_A": 0.05, "Bader_charge_e": 0.19}, "Cu_atom_farthest_off_a_site": {"height_A": 0.46, "neighbours_A": {"Cu": [2.22, 2.26, 2.27, 2.32, 2.35, 2.41, 2.46, 2.74, 2.83], "Cd": [2.59]}, "next_atom_beyond_those_A": 3.27, "Voronoi_volume_A3": 10.8, "from_the_nearest_Cu_site_A": 1.75}, "Cd_to_that_A": 2.59, "host_atoms_well_off_their_sites": 1, "over_the_lowest_form_eV": {"r²SCAN": 0.37}}, {"form": "F", "Cd": {"height_A": 1.3, "neighbours_A": {"Cu": [2.52, 2.53, 2.55, 2.55, 2.59, 2.59, 2.67, 2.68, 2.68, 2.93, 2.94]}, "next_atom_beyond_those_A": 3.4, "Voronoi_volume_A3": 13.9, "from_the_nearest_Cu_site_A": 1.41, "Bader_charge_e": 0.22}, "host_atoms_well_off_their_sites": 3, "over_the_lowest_form_eV": {"r²SCAN": 0.44}}, {"form": "G", "Cd": {"height_A": 0.33, "neighbours_A": {"Cu": [2.44, 2.49, 2.63, 2.67, 2.68, 2.68, 2.77, 2.8, 2.92, 2.95]}, "next_atom_beyond_those_A": 3.27, "Voronoi_volume_A3": 14.8, "from_the_nearest_Cu_site_A": 1.23, "Bader_charge_e": 0.27}, "Cu_atom_farthest_off_a_site": {"height_A": 0.51, "neighbours_A": {"Cu": [2.22, 2.24, 2.43, 2.44, 2.53, 2.54, 2.56, 2.61], "Cd": [2.68]}, "next_atom_beyond_those_A": 3.0, "Voronoi_volume_A3": 12.1, "from_the_nearest_Cu_site_A": 1.71}, "Cd_to_that_A": 2.68, "host_atoms_well_off_their_sites": 3, "over_the_lowest_form_eV": {"r²SCAN": 0.74}}], "main_hops": [{"hop": 1, "between_forms": ["one that isn't listed", "one that isn't listed"], "atoms_that_move_A": [["Cu", 1.41], ["Cu", 1.12], ["Cu", 0.96], ["Cu", 0.87]], "Cu_at_the_top": {"height_A": 0.3, "neighbours_A": {"Cu": [2.37, 2.39, 2.43, 2.45, 2.5, 2.52, 2.54, 2.71, 2.73, 2.76, 2.86]}, "next_atom_beyond_those_A": 3.18, "Voronoi_volume_A3": 12.4, "Bader_charge_e": 0.03}, "top_over_the_lowest_form_eV": {"r²SCAN": 0.46}}, {"hop": 2, "between_forms": ["one that isn't listed", "one that isn't listed"], "atoms_that_move_A": [["Cu", 2.11], ["Cu", 2.05]], "Cu_at_the_top": {"height_A": 0.51, "neighbours_A": {"Cu": [2.22, 2.24, 2.38, 2.4, 2.41, 2.48, 2.49, 2.52]}, "next_atom_beyond_those_A": 2.82, "Voronoi_volume_A3": 11.4, "Bader_charge_e": -0.03}, "top_over_the_lowest_form_eV": {"r²SCAN": 0.46}}, {"hop": 3, "between_forms": ["A", "one that isn't listed"], "atoms_that_move_A": [["Cu", 1.8], ["Cu", 1.19], ["Cu", 1.01]], "Cu_at_the_top": {"height_A": 1.59, "neighbours_A": {"Cu": [2.25, 2.26, 2.3, 2.45, 2.47, 2.48, 2.51, 2.54, 2.71]}, "next_atom_beyond_those_A": 3.09, "Voronoi_volume_A3": 11.7, "Bader_charge_e": -0.02}, "top_over_the_lowest_form_eV": {"r²SCAN": 0.49}}, {"hop": 4, "between_forms": ["F", "D"], "atoms_that_move_A": [["Cd", 1.1], ["Cu", 1.08], ["Cu", 1.08], ["Cu", 0.95]], "Cd_at_the_top": {"height_A": 1.12, "neighbours_A": {"Cu": [2.52, 2.55, 2.6, 2.6, 2.61, 2.62, 2.65, 2.74, 2.83, 2.87, 3.09]}, "next_atom_beyond_those_A": 3.24, "Voronoi_volume_A3": 14.4, "Bader_charge_e": 0.27}, "top_over_its_two_ends_eV": {"r²SCAN": [0.09, 0.19]}, "top_over_the_lowest_form_eV": {"r²SCAN": 0.53}}, {"hop": 5, "between_forms": ["one that isn't listed", "one that isn't listed"], "atoms_that_move_A": [["Cu", 2.79]], "Cu_at_the_top": {"height_A": 0.66, "neighbours_A": {"Cu": [2.2, 2.21, 2.29, 2.32, 2.33, 2.4, 2.43]}, "next_atom_beyond_those_A": 2.9, "Voronoi_volume_A3": 11.2, "Bader_charge_e": -0.05}, "top_over_the_lowest_form_eV": {"r²SCAN": 0.72}}, {"hop": 6, "between_forms": ["one that isn't listed", "G"], "atoms_that_move_A": [["Cu", 1.62], ["Cd", 1.19], ["Cu", 1.14]], "Cd_at_the_top": {"height_A": 0.33, "neighbours_A": {"Cu": [2.44, 2.49, 2.63, 2.67, 2.68, 2.68, 2.77, 2.8, 2.92, 2.95]}, "next_atom_beyond_those_A": 3.27, "Voronoi_volume_A3": 14.8, "Bader_charge_e": 0.27}, "top": "Its higher end, as no barrier was found between the two.", "top_over_the_lowest_form_eV": {"r²SCAN": 0.74}}, {"hop": 7, "between_forms": ["G", "E"], "atoms_that_move_A": [["Cu", 1.36], ["Cu", 1.34], ["Cd", 1.23], ["Cu", 1.07]], "Cd_at_the_top": {"height_A": 0.38, "neighbours_A": {"Cu": [2.45, 2.48, 2.52, 2.6, 2.61, 2.62, 2.64, 2.66, 2.8, 2.85, 3.0]}, "next_atom_beyond_those_A": 3.3, "Voronoi_volume_A3": 13.7, "Bader_charge_e": 0.2}, "top_over_its_two_ends_eV": {"r²SCAN": [0.05, 0.42]}, "top_over_the_lowest_form_eV": {"r²SCAN": 0.79}}], "lowest_route_along_[1-10]": {"hops_in_a_repeat": 12, "repeat_A": {"[1-10]": 2.53, "[11-4]": 0.0}, "highest_hop": 4, "migration_barrier_eV": {"r²SCAN": 0.53, "PBEsol": 0.55, "RPBE": 0.46}}, "lowest_route_along_[11-4]": {"hops_in_a_repeat": 16, "repeat_A": {"[1-10]": 2.53, "[11-4]": 7.59}, "highest_hop": 7, "migration_barrier_eV": {"r²SCAN": 0.79, "PBEsol": 0.8, "RPBE": 0.69}}}], "result": {"in the perfect crystal": {"carried_in_r²SCAN_by": "Cd in place of Cu, with one Cu vacancy", "activation_energy_eV": {"r²SCAN": 1.72, "PBEsol": 1.83, "RPBE": 1.49}}, "along [1-10]": {"carried_in_r²SCAN_by": "Cd in place of Cu, with one Cu vacancy", "activation_energy_eV": {"r²SCAN": 0.8, "PBEsol": 0.79, "RPBE": 0.7}}, "along [11-4]": {"carried_in_r²SCAN_by": "Cd in place of Cu, with one Cu vacancy", "activation_energy_eV": {"r²SCAN": 1.3, "PBEsol": 1.31, "RPBE": 1.13}}, "segregation_energy_eV_negative_if_bound": {"r²SCAN": -0.41, "PBEsol": -0.4, "RPBE": -0.38}, "easiest_top_over_the_lowest_state_in_the_perfect_crystal_eV": {"r²SCAN": 0.39, "PBEsol": 0.39, "RPBE": 0.31}, "easiest_direction_less_the_perfect_crystal_eV": {"r²SCAN": -0.92, "PBEsol": -1.05, "RPBE": -0.79}, "agreement": "The methods agree on the sign. In r²SCAN, PBEsol and RPBE the activation energy is lower along the boundary. They span 0.26 eV, or 25% of the largest.", "with_the_segregation_energy_counted": {"about": "That difference plus the segregation energy is the change in the activation energy of the flux of Cd, while it's dilute and in equilibrium with the perfect crystal. A strongly bound one soon fills its sites, and then gains less.", "easiest_direction_less_the_perfect_crystal_eV": {"r²SCAN": -1.33, "PBEsol": -1.44, "RPBE": -1.17}, "agreement": "The methods agree on the sign. In r²SCAN, PBEsol and RPBE that flux has a lower activation energy along the boundary. They span 0.27 eV, or 19% of the largest."}, "log10_rates": {"about": "The common logarithm of (kT/h) exp(−E/kT), per second, with that activation energy as E. The prefactor is assumed, and entropies and correlation are left out, so it may be off by a few powers of ten.", "at_100_C": {"easiest direction": {"r²SCAN": 2.1, "PBEsol": 2.2, "RPBE": 3.4, "spread": 1.3}, "perfect crystal": {"r²SCAN": -10.3, "PBEsol": -11.8, "RPBE": -7.2, "spread": 4.6}}, "at_400_C": {"easiest direction": {"r²SCAN": 7.2, "PBEsol": 7.2, "RPBE": 7.9, "spread": 0.7}, "perfect crystal": {"r²SCAN": 0.3, "PBEsol": -0.6, "RPBE": 2.0, "spread": 2.6}}}}, "structures": {"of": "Cd in place of Cu, with one Cu vacancy, at the boundary, relaxed in r²SCAN", "cell_A": [[5.0567, 7.5851, 0.0], [-5.0567, 7.5851, 0.0], [0.0, 0.0, 24.3459]], "boundary_at_z_A": 12.17, "symbols": "Cu Cu Cu Cu Cu Cu Cu Cu Cu Cu Cu Cu Cu Cu Cu Cu Cu Cu Cu Cu Cu Cu Cu Cu Cu Cu Cu Cu Cu Cu Cu Cu Cu Cu Cu Cu Cu Cu Cu Cu Cu Cu Cu Cu Cu Cu Cu Cu Cu Cu Cu Cu Cu Cu Cu Cu Cu Cu Cu Cu Cu Cu Cu Cu Cu Cu Cu Cu Cu Cu Cu Cu Cu Cu Cu Cu Cu Cu Cu Cu Cu Cu Cu Cu Cu Cu Cu Cu Cu Cu Cu Cu Cu Cu Cu Cu Cu Cu Cu Cu Cu Cu Cu Cu Cu Cu Cu Cu Cu Cu Cu Cu Cu Cu Cu Cu Cu Cu Cu Cu Cu Cu Cu Cu Cu Cu Cu Cu Cu Cu Cu Cu Cu Cu Cu Cu Cu Cu Cu Cu Cu Cu Cu Cu Cu Cu Cu Cu Cu Cu Cu Cu Cu Cu Cu Cu Cu Cu Cd", "lowest_form_A": [[-2.53, 8.45, 0.55], [-1.26, 10.5, 1.05], [-2.53, 12.67, 1.56], [-1.26, 8.88, 22.79], [-2.53, 14.29, 23.3], [-1.26, 12.24, 23.8], [0.0, 0.87, 0.55], [1.26, 2.92, 1.05], [0.0, 5.09, 1.56], [1.26, 1.3, 22.79], [0.0, 6.71, 23.3], [1.26, 4.66, 23.8], [0.0, 8.45, 0.55], [1.26, 10.5, 1.05], [0.0, 12.67, 1.56], [1.26, 8.88, 22.79], [0.0, 14.29, 23.3], [1.26, 12.24, 23.8], [2.53, 8.45, 0.55], [3.79, 10.5, 1.05], [2.53, 12.67, 1.56], [3.79, 8.88, 22.79], [2.53, 14.29, 23.3], [3.79, 12.24, 23.8], [-1.26, 14.72, 2.22], [-2.53, 9.25, 2.87], [-1.26, 11.38, 3.39], [-2.53, 13.46, 3.99], [-1.26, 7.97, 4.63], [-2.52, 10.09, 5.2], [-1.26, 12.2, 5.78], [-2.52, 14.28, 6.4], [-1.26, 8.79, 7.0], [-2.52, 10.92, 7.57], [-1.26, 13.01, 8.19], [-2.52, 15.1, 8.79], [-1.27, 9.63, 9.33], [-2.52, 11.76, 9.97], [-1.26, 13.82, 10.64], [-1.26, 10.43, 11.64], [-2.52, 14.34, 12.72], [-1.24, 12.28, 13.16], [-2.52, 10.17, 13.79], [-1.25, 8.08, 14.41], [-2.52, 13.52, 15.01], [-1.25, 11.42, 15.56], [-2.52, 9.31, 16.18], [-1.26, 14.8, 16.78], [-2.52, 12.67, 17.36], [-1.26, 10.56, 17.95], [-2.52, 8.46, 18.57], [-1.26, 13.94, 19.15], [-2.53, 11.81, 19.72], [-1.26, 9.71, 20.35], [-2.53, 7.62, 20.96], [-1.26, 13.07, 21.48], [-2.53, 10.94, 22.13], [1.26, 7.14, 2.22], [0.0, 1.66, 2.86], [1.27, 3.79, 3.39], [0.0, 5.88, 3.99], [1.27, 0.38, 4.63], [0.01, 2.5, 5.2], [1.27, 4.61, 5.78], [0.01, 6.69, 6.4], [1.28, 1.2, 7.0], [0.01, 3.34, 7.55], [1.28, 5.43, 8.19], [0.0, 7.5, 8.78], [1.29, 2.05, 9.32], [0.04, 4.15, 9.95], [1.29, 6.23, 10.64], [-0.0, 0.84, 11.06], [1.3, 2.84, 11.64], [0.0, 6.77, 12.72], [1.26, 4.7, 13.16], [0.0, 2.56, 13.75], [1.26, 0.49, 14.41], [0.0, 5.94, 15.01], [1.27, 3.83, 15.56], [-0.0, 1.74, 16.17], [1.27, 7.21, 16.78], [0.0, 5.09, 17.36], [1.27, 2.98, 17.95], [0.0, 0.88, 18.56], [1.27, 6.36, 19.15], [0.0, 4.23, 19.72], [1.27, 2.13, 20.35], [0.0, 0.03, 20.96], [1.26, 5.48, 21.48], [0.0, 3.36, 22.13], [1.27, 14.72, 2.22], [0.0, 9.25, 2.86], [1.26, 11.38, 3.39], [0.0, 13.47, 3.99], [1.27, 7.97, 4.62], [0.0, 10.09, 5.2], [1.27, 12.2, 5.78], [0.01, 14.28, 6.4], [1.27, 8.8, 6.98], [0.0, 10.92, 7.55], [1.27, 13.0, 8.2], [0.02, 15.09, 8.78], [1.27, 9.66, 9.29], [-0.01, 11.74, 9.95], [1.25, 13.73, 10.65], [0.04, 8.42, 11.06], [1.27, 10.48, 11.63], [0.01, 14.36, 12.73], [1.3, 12.34, 13.13], [0.02, 10.14, 13.75], [1.28, 8.08, 14.39], [0.01, 13.53, 15.01], [1.28, 11.43, 15.52], [0.01, 9.32, 16.17], [1.27, 14.79, 16.77], [0.0, 12.67, 17.36], [1.27, 10.57, 17.93], [0.0, 8.47, 18.56], [1.27, 13.94, 19.14], [0.0, 11.81, 19.72], [1.26, 9.72, 20.35], [0.0, 7.62, 20.96], [1.27, 13.06, 21.48], [0.0, 10.94, 22.13], [3.79, 14.72, 2.22], [2.53, 9.25, 2.86], [3.8, 11.38, 3.39], [2.53, 13.47, 4.0], [3.8, 7.97, 4.62], [2.53, 10.09, 5.19], [3.8, 12.2, 5.78], [2.54, 14.28, 6.43], [3.8, 8.8, 6.98], [2.54, 10.92, 7.54], [3.8, 13.0, 8.2], [2.54, 15.08, 8.89], [3.81, 9.66, 9.3], [2.54, 11.75, 9.94], [3.84, 13.73, 10.64], [2.54, 8.44, 11.1], [3.82, 10.48, 11.63], [2.53, 13.57, 14.93], [3.77, 12.34, 13.13], [2.54, 10.15, 13.73], [3.79, 8.08, 14.39], [3.79, 11.43, 15.52], [2.53, 9.33, 16.15], [3.8, 14.79, 16.77], [2.53, 12.68, 17.33], [3.8, 10.57, 17.93], [2.53, 8.47, 18.56], [3.79, 13.94, 19.14], [2.53, 11.81, 19.71], [3.79, 9.72, 20.35], [2.53, 7.62, 20.96], [3.79, 13.06, 21.48], [2.53, 10.94, 22.12], [-2.51, 7.99, 12.01]], "top_of_the_easiest_route_A": [[-2.53, 8.45, 0.55], [-1.26, 10.5, 1.05], [-2.53, 12.67, 1.56], [-1.26, 8.88, 22.79], [-2.53, 14.29, 23.3], [-1.26, 12.24, 23.8], [0.0, 0.87, 0.55], [1.26, 2.92, 1.05], [0.0, 5.09, 1.56], [1.26, 1.3, 22.79], [0.0, 6.71, 23.3], [1.26, 4.66, 23.8], [0.0, 8.45, 0.55], [1.26, 10.5, 1.05], [0.0, 12.67, 1.56], [1.26, 8.88, 22.79], [0.0, 14.29, 23.3], [1.26, 12.24, 23.8], [2.53, 8.45, 0.55], [3.79, 10.5, 1.05], [2.53, 12.67, 1.56], [3.79, 8.88, 22.79], [2.53, 14.29, 23.3], [3.79, 12.24, 23.8], [-1.25, 14.73, 2.22], [-2.5, 9.27, 2.86], [-1.23, 11.4, 3.39], [-2.49, 13.5, 4.0], [-1.21, 8.01, 4.64], [-2.47, 10.14, 5.2], [-1.2, 12.25, 5.78], [-2.46, 14.34, 6.43], [-1.18, 8.87, 7.03], [-2.43, 10.99, 7.58], [-1.16, 13.1, 8.17], [-2.45, 15.18, 8.89], [-1.1, 9.75, 9.41], [-2.39, 11.86, 9.96], [-1.12, 13.93, 10.54], [-1.07, 10.95, 11.82], [-3.81, 15.48, 14.3], [-1.92, 13.07, 12.69], [-2.55, 10.16, 13.76], [-1.35, 7.96, 14.38], [-2.62, 13.42, 15.02], [-1.28, 11.34, 15.5], [-2.57, 9.25, 16.16], [-1.32, 14.71, 16.77], [-2.57, 12.59, 17.36], [-1.3, 10.5, 17.92], [-2.57, 8.41, 18.57], [-1.3, 13.88, 19.14], [-2.55, 11.76, 19.72], [-1.29, 9.68, 20.35], [-2.55, 7.59, 20.96], [-1.28, 13.04, 21.48], [-2.54, 10.93, 22.12], [1.28, 7.15, 2.22], [0.02, 1.68, 2.86], [1.3, 3.82, 3.39], [0.04, 5.92, 4.0], [1.31, 0.43, 4.62], [0.06, 2.56, 5.2], [1.33, 4.67, 5.79], [0.08, 6.76, 6.42], [1.35, 1.29, 6.98], [0.09, 3.41, 7.55], [1.36, 5.51, 8.22], [0.11, 7.59, 8.84], [1.39, 2.16, 9.32], [0.08, 4.25, 9.93], [1.42, 6.21, 10.81], [0.1, 0.94, 11.05], [1.32, 3.1, 11.63], [-0.12, 6.66, 12.72], [1.03, 4.65, 13.34], [-0.03, 2.4, 13.71], [1.25, 0.4, 14.4], [-0.12, 5.88, 15.07], [1.2, 3.73, 15.6], [-0.06, 1.62, 16.16], [1.2, 7.13, 16.77], [-0.05, 5.01, 17.39], [1.22, 2.9, 17.96], [-0.04, 0.82, 18.57], [1.23, 6.3, 19.15], [-0.03, 4.18, 19.73], [1.24, 2.09, 20.36], [-0.02, 0.0, 20.96], [1.25, 5.46, 21.48], [-0.01, 3.34, 22.13], [1.28, 14.73, 2.22], [0.03, 9.27, 2.87], [1.3, 11.4, 3.39], [0.04, 13.5, 3.98], [1.31, 8.01, 4.64], [0.06, 10.14, 5.21], [1.33, 12.25, 5.77], [0.08, 14.34, 6.38], [1.34, 8.86, 7.01], [0.09, 11.0, 7.57], [1.37, 13.1, 8.16], [0.1, 15.2, 8.74], [1.4, 9.72, 9.33], [0.16, 11.86, 9.94], [1.36, 13.93, 10.56], [0.36, 8.43, 11.18], [1.43, 10.49, 11.63], [0.04, 14.42, 12.66], [0.89, 12.17, 13.19], [-0.01, 9.91, 13.71], [-0.1, 13.47, 14.98], [1.2, 11.3, 15.53], [-0.04, 9.21, 16.13], [1.21, 14.72, 16.79], [-0.04, 12.6, 17.33], [1.23, 10.48, 17.93], [-0.04, 8.41, 18.56], [1.23, 13.89, 19.15], [-0.02, 11.76, 19.71], [1.24, 9.67, 20.35], [-0.02, 7.59, 20.96], [1.25, 13.04, 21.48], [-0.01, 10.93, 22.12], [3.81, 14.73, 2.22], [2.55, 9.27, 2.86], [3.82, 11.41, 3.39], [2.57, 13.5, 3.99], [3.84, 8.01, 4.62], [2.58, 10.14, 5.2], [3.86, 12.25, 5.78], [2.6, 14.35, 6.4], [3.86, 8.86, 6.98], [2.62, 11.0, 7.55], [3.88, 13.1, 8.17], [2.64, 15.21, 8.81], [3.88, 9.72, 9.3], [2.64, 11.85, 9.95], [3.91, 13.88, 10.58], [2.75, 8.1, 12.0], [3.85, 10.44, 11.6], [2.43, 14.02, 12.74], [3.65, 12.11, 13.27], [2.49, 10.0, 13.76], [3.72, 7.93, 14.36], [2.42, 13.4, 15.05], [3.74, 11.29, 15.59], [2.47, 9.2, 16.15], [3.72, 14.73, 16.8], [2.48, 12.59, 17.38], [3.75, 10.48, 17.95], [2.49, 8.4, 18.56], [3.76, 13.89, 19.16], [2.5, 11.76, 19.73], [3.77, 9.67, 20.36], [2.51, 7.59, 20.96], [3.78, 13.04, 21.49], [2.52, 10.93, 22.13], [-2.26, 8.59, 11.53]]}, "notes_on_the_results": {"doubts": ["For Cd as an interstitial, or on a site beside an interstitial Cu atom, at the boundary: in this narrow cell it can travel through its periodic image, by a closed row of displaced atoms or by leaving a part of itself behind, which is no lone defect's route. Such forms, and the hops whose proposed paths do so, were set aside. "]}, "run_times": ["search for forms and paths on the learned potential PET-MAD, 24 runs (107 to 161 atoms): 1 to 5,524 s each on 8 vCPUs (AMD EPYC, Intel Xeon).", "search for forms and paths on the learned potential PET-MAD, 3 runs (159 to 161 atoms): 1,671 to 5,089 s each on 16 vCPUs (AMD EPYC).", "r²SCAN relaxations of forms, paths and saddles in the DFT code, 69 runs (159 to 161 atoms): 63 to 4,124 s each on 16 vCPUs (AMD EPYC, Intel Xeon, Intel Xeon 6975P-C, Intel Xeon Platinum 8259CL, Intel Xeon Platinum 8488C).", "r²SCAN single point, with a search for lower electronic states, in the DFT code, 15 runs (107 to 160 atoms): 32 to 47 s each on one H200.", "PBEsol stresses of the perfect crystal, for its lattice, in the DFT code (1 atoms): 4 s on 16 vCPUs (AMD EPYC).", "PBEsol single point, with a search for lower electronic states, in the DFT code, 8 runs (159 to 161 atoms): 374 to 822 s each on 16 vCPUs (AMD EPYC, Intel Xeon).", "RPBE stresses of the perfect crystal, for its lattice, in the DFT code (1 atoms): 5 s on 16 vCPUs (AMD EPYC).", "RPBE single point, with a search for lower electronic states, in the DFT code, 8 runs (159 to 161 atoms): 444 to 922 s each on 16 vCPUs (AMD EPYC, Intel Xeon).", "r²SCAN single point, with a search for lower electronic states, in the DFT code, 14 runs (108 to 161 atoms): 371 to 1,562 s each on 16 vCPUs (AMD EPYC, Intel Xeon, Intel Xeon 6975P-C).", "r²SCAN single point, with a search for lower electronic states, in the DFT code, 7 runs (161 atoms): 53 to 61 s each on one H100.", "PBEsol single point, with a search for lower electronic states, in the DFT code, 3 runs (161 atoms): 26 to 30 s each on one H100.", "RPBE single point, with a search for lower electronic states, in the DFT code, 3 runs (161 atoms): 27 to 34 s each on one H100.", "r²SCAN relaxations of forms, paths and saddles in the DFT code, 5 runs (107 to 108 atoms): 163 to 387 s each on 8 vCPUs (AMD EPYC, Intel Xeon).", "PBEsol single point, with a search for lower electronic states, in the DFT code, 4 runs (107 to 108 atoms): 311 to 517 s each on 8 vCPUs (AMD EPYC, Intel Xeon).", "RPBE single point, with a search for lower electronic states, in the DFT code, 4 runs (107 to 108 atoms): 339 to 499 s each on 8 vCPUs (AMD EPYC, Intel Xeon)."]}